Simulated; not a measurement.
{"formula": "LaZn3Al", "space_group": "Cmme", "property": "Bader charges", "method": {"name": "r²SCAN, with Bader's analysis of the density", "program": "our DFT code", "known_error": "In our tests on over 100 crystals, our DFT code's and VASP's mean charges of an element differed by 0.01 e in the median, and by about 0.3 e at most, in perchlorates, where our DFT code's match a calculation with all the electrons."}, "notes": ["Sites are numbered by element in the order of the structure's list, and are given only where an element's atoms differ by 0.05 e or more.", "A Bader charge is not an oxidation state: in a salt it's usually smaller, and in an alloy it also counts how the atoms share the space.", "Our own script averages the atoms' charges, and gives any maximum of the density on a bond between two like atoms of a non-metal or metalloid to those atoms.", "Electrons between the atoms, as in an electride, count as an atom's unless the density has a maximum there."], "caution": "The crystal's structure or ground state is in some doubt; see the notes after the results.", "structure": {"cell": {"a": 6.064, "b": 10.702, "c": 6.039}, "sites": [["La", "4g", 0, 0.25, 0.2504], ["Zn", "4a", 0.25, 0, 0], ["Zn", "8m", 0, 0.1333, 0.7548], ["Al", "4b", 0.25, 0, 0.5]], "relaxed_in": "r²SCAN", "starting_structure": "a guess, made by putting other elements into another crystal's structure, and relaxing or resizing it with learned potentials"}, "values": {"mean_charges_e": {"La": 1.47, "Zn": -0.67, "Al": 0.54}, "charges_of_unlike_sites_e": {"Zn1": -0.27, "Zn2": -0.87}, "mean_basin_volumes_Å3": {"La": 23.0, "Zn": 19.8, "Al": 15.7}}, "ground_state": {"method": "r²SCAN", "program": "our DFT code", "energy_above_hull_meV_per_atom": 1, "magnetic_order": "none"}, "notes_on_the_results": {"notes": ["The remaining notes are on the crystal's structure and ground state.", "Learned potentials relaxed some other structures of this formula and put them higher, and DFT didn't calculate them, so one may still be lower."]}, "run_times": {"this_property": ["Our DFT code, r²SCAN single point with Bader charges (10 atoms, 448 k-points): 46 s on 4 vCPUs (Intel Xeon)."]}}